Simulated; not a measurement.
{"formula": "Cs3TaF8", "space_group": "P6_3mc", "property": "band gap", "method": {"name": "HSE06, without phonons or spin–orbit coupling, but for the values that name the coupling", "program": "dft", "known_error": "We have no test on such crystals, and in our tests on other compounds of early transition metals HSE06 was usually wider than the measured gap, mostly an edge of absorption, by 0.4 to 1.0 eV."}, "notes": ["The change that spin–orbit coupling makes to the gap is from HSE06 made self-consistent with it.", "Coordinates of k are in the reciprocal axes of the conventional cell."], "caution": "The crystal's structure or ground state is in some doubt; see the notes after the results.", "values": {"band_gap_eV": 6.2, "gap_type": "direct", "valence_top_at": "Γ", "conduction_bottom_at": "Γ", "least_direct_gap_eV": 6.2, "band_gap_with_spin_orbit_eV": 6.11, "least_direct_gap_with_spin_orbit_eV": 6.11}, "structure": {"cell": {"a": 8.96, "c": 6.942}, "sites": [["Cs", "6c", 0.1588, 0.8412, 0], ["Ta", "2b", "1/3", "2/3", 0.4956], ["F", "2a", 0, 0, 0.2532], ["F", "2b", "1/3", "2/3", 0.779], ["F", "6c", 0.2114, 0.7886, 0.5676], ["F", "6c", 0.4298, 0.5702, 0.3116]], "relaxed_in": "r²SCAN", "starting_structure": "a guess, made by putting other elements into another crystal's structure, and relaxing or resizing it with learned potentials"}, "ground_state": {"method": "r²SCAN", "program": "dft", "energy_above_hull_meV_per_atom": 0, "band_gap_eV": 4.72, "band_gap_with_spin_orbit_eV": 4.63, "magnetic_order": "none"}, "notes_on_the_results": {"notes": ["The conduction bands are as low at a point near k = (0, 0, 0.33), to within 0.01 eV.", "The remaining notes are on the crystal's structure and ground state.", "Learned potentials relaxed some other structures of this formula and put them higher, and DFT didn't calculate them, so one may still be lower."]}, "run_times": {"this_property": ["HSE06 single point with band energies (24 atoms, 3×3×3 k-mesh, bands at 4 k-points): 52 s on 16 vCPUs (Intel Xeon).", "HSE06 single point (24 atoms, 12 k-points): 19 s on 16 vCPUs (Intel Xeon).", "HSE06+SOC single point (24 atoms, 12 k-points): 1.8 min on 16 vCPUs (Intel Xeon).", "Together these used 47 vCPU-minutes."]}}